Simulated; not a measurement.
{"formula": "Mg3Mn2Ga", "space_group": "Fd-3m", "property": "magnetic ground state among collinear orders", "method": {"name": "r²SCAN", "program": "dft", "known_error": "On metals of V to Ni other than oxides and halides in our tests, it told rightly whether a magnet has a net moment or is an antiferromagnet in 82 of 96, made strong magnets' net moments 14% too large on average, and gave moments to 13 of 22 that have no magnetic order. Its competing phases and elements may have used any of our builds. Put on one zero, their energies agreed within 0.13 meV per atom in nine of ten, but about one magnetic run in fifty ended in another state."}, "notes": ["The moments are spins alone, and a site's is that within a sphere whose radius is about 0.4 of its atom's shortest bond.", "Plain r²SCAN's moments in the antiferromagnetic metals that we tested were about right where the measured ones are large, but 1 to 2 μB too high where those are about 2 μB or less. Plain r²SCAN also gives moments, small or large, to many metals that have no magnetic order.", "r²SCAN's large moments on Mn made several metals' volumes over 5% too large in our tests."], "caution": "Some of these results are doubtful; see the notes after them.", "values": {"magnetic_order": "antiferromagnetic", "kind_of_order_is_decided_in_this_method": true, "net_moment_μB_per_formula_unit": 0.0, "site_moments_μB": {"Mg": [0.06, -0.06, 0.02, -0.02], "Mn": [3.72, -3.72], "Ga": [0.11, -0.11, 0.0]}, "list_of_orders": [{"order": "parallel spins", "energy_meV_per_magnetic_atom": 0}, {"order": "the ground state's order (spins opposed in none of the Mn–Mn pairs at 2.75 Å and 1/4 at 4.41 Å)", "energy_meV_per_magnetic_atom": 1.8}, {"order": "spins opposed in 1/4 of the Mn–Mn pairs at 2.75 Å and 1/4 at 4.41 Å", "energy_meV_per_magnetic_atom": 55}, {"order": "spins opposed in 2/3 of the Mn–Mn pairs at 2.75 Å and 1/3 at 4.41 Å", "energy_meV_per_magnetic_atom": 77}]}, "structure": {"origin_choice": 2, "cell": {"a": 12.109}, "sites": [["Mg", "48f", 0.4331, 0.125, 0.125], ["Mn", "32e", 0.2054, 0.2054, 0.2054], ["Ga", "16c", 0, 0, 0]], "relaxed_in": "r²SCAN", "starting_structure": "a guess, made by putting other elements into another crystal's structure, and relaxing or resizing it with learned potentials"}, "ground_state": {"method": "r²SCAN", "program": "dft", "energy_above_hull_meV_per_atom": 0}, "notes_on_the_results": {"notes": ["By their coarse meshes of k-points, the list's energies can be several meV off.", "Spins are parallel out to 2.75 Å, and opposed in 1/4 of the Mn–Mn pairs at 4.42 Å and in 1/4 at 5.20 Å.", "This is the lowest state found from 19 collinear starts. The list's distances and energies, per Mn, are from rougher runs with fewer k-points, on the structure relaxed from parallel spins. With the two compared states relaxed and with the full k-points, this state lies 5.7 meV per Mn below parallel spins. The list leaves out further states, from +81 up.", "In its magnetic order, a distortion strains the crystal by up to 0.5% and shifts atoms by up to 0.03 Å, which is averaged out in the structure that is given."]}}